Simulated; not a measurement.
{"formula": "NiZr3S6", "space_group": "P-31c", "property": "magnetic ground state among collinear orders", "method": {"name": "r²SCAN", "program": "dft", "known_error": "On metals of V to Ni other than oxides and halides in our tests, it told rightly whether a magnet has a net moment or is an antiferromagnet in 82 of 96, made strong magnets' net moments 14% too large on average, and gave moments to 13 of 22 that have no magnetic order. Its competing phases and elements may have used any of our builds. Put on one zero, their energies agreed within 0.13 meV per atom in nine of ten, but about one magnetic run in fifty ended in another state."}, "notes": ["The moments are spins alone, and a site's is that within a sphere whose radius is about 0.4 of its atom's shortest bond.", "Plain r²SCAN's moments in the antiferromagnetic metals that we tested were about right where the measured ones are large, but 1 to 2 μB too high where those are about 2 μB or less. Plain r²SCAN also gives moments, small or large, to many metals that have no magnetic order.", "Without a U, r²SCAN can turn an insulating sulfide or selenide with moments into a metal, as r²SCAN did GaV₄S₈ in our tests, though most such metals had no gap in HSE06 either."], "caution": "Some of these results are doubtful; see the notes after them.", "values": {"magnetic_order": "antiferromagnetic", "kind_of_order_is_decided_in_this_method": true, "net_moment_μB_per_formula_unit": 0.0, "site_moments_μB": {"Ni": [0.86, -0.86]}, "list_of_orders": [{"order": "the ground state's order (spins opposed in 2/3 of the Ni–Ni pairs at 6.26 Å and 2/3 at 6.84 Å)", "energy_meV_per_magnetic_atom": -9.8}, {"order": "parallel spins", "energy_meV_per_magnetic_atom": 0}, {"order": "spins opposed in 2/3 of the Ni–Ni pairs at 6.26 Å and half at 6.84 Å", "energy_meV_per_magnetic_atom": 6.9}, {"order": "spins opposed in none of the Ni–Ni pairs at 6.26 Å and half at 6.84 Å", "energy_meV_per_magnetic_atom": 13.4}]}, "structure": {"cell": {"a": 6.252, "c": 11.643}, "sites": [["Ni", "2c", "1/3", "2/3", 0.25], ["Zr", "2b", 0, 0, 0], ["Zr", "4f", "1/3", "2/3", 0.5109], ["S", "12i", 0.014, 0.3422, 0.1299]], "relaxed_in": "r²SCAN", "starting_structure": "a guess, made by putting other elements into another crystal's structure, and relaxing or resizing it with learned potentials"}, "ground_state": {"method": "r²SCAN", "program": "dft", "energy_above_hull_meV_per_atom": 61}, "notes_on_the_results": {"notes": ["By their coarse meshes of k-points, the list's energies can be several meV off.", "Spins are opposed in 2/3 of the Ni–Ni pairs at 6.25 Å and in 2/3 at 6.85 Å. The spins form alternating (110) layers, 3.1 Å apart.", "This is the lowest state found from nine collinear starts. The list's distances and energies, per Ni, are from rougher runs with fewer k-points, on the structure relaxed from parallel spins. With the two compared states relaxed and with the full k-points, this state lies 10.4 meV per Ni below parallel spins. The list leaves out further states, from +25 up."]}}